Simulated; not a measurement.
{"series": "Thermal ALD from Ti(N(CH3)2)2Cl2 and Al(CH3)3 and then H2", "what_changes": "the film or its face", "about": "These values are gathered from the members' own records, and the series may have further members that aren't given here. A pair of members is compared in the methods that have both. The methods disagree on it if two put it in opposite orders, each by more than any stated margin, and it's otherwise too close to tell if one is within that margin. Signs are counted likewise. A percentage is null where the mean size is within the margin. Agreement between methods doesn't show that they're right.", "quantities": [{"quantity": "the lowest temperature at which the precursor by itself goes on depositing its metal, or a carbide, nitride, oxide or phosphide of it, in K", "methods_and_checks": ["Our own mean-field simulations of thermal ALD on one face of the film, every 25 °C from 50 to 650 °C, with rate constants from plane-wave DFT: rev-vdW-DF2's structures and vibrations, and each functional's single points. Doses are 10 Pa of the precursor for 2 s and 100 Pa of each co-reactant for 10 s. optB88-vdW is close kin to rev-vdW-DF2, and RPBE has no dispersion, which can give a molecule a false barrier to landing. The model has only the film's own surface and buries free carbon only where a quantity says so, so it can miss the decomposition that ends a real window. It assumes that by-products never return, so that an uphill cycle can run, that a dose of Si or B limits itself, and that just one layer of a compound film can react in a cycle, and mixes freely. It also assumes that H and a co-reactant's own species don't crowd the precursor's, though in DFT's layers they do. Many windows rest on that, so a note gives rev-vdW-DF2's value with shared crowding where it differs. Each cycle has its own list of steps, whose choice can change a carbon-bearing precursor's growth hundreds of times, and decide whether there is any. A full layer can jam, since a step's products need their whole size in it, which can give a false lack of growth. Growth can be very sensitive to those sizes: making one residue 7% smaller cut one cycle's a hundredfold, and giving fragments that differ only in H their own sizes, in place of one, moved some onsets by over 200 K, in several functionals alike. Growth counts as the film's where it's near its composition, the precursor doesn't go on depositing with its residues, and no one foreign solid stays favoured, with over one atom a nm² of its foreign elements on the face, through all the doses (in unlimited growth, the precursor's) of the last cycle, or of most of the last ones where they swing. One usually is after some dose, so a real film may be impure. Growth doesn't count as self-limited where a longer dose of the precursor, or of a co-reactant with Al or Zn, was found to raise the deposit steeply, to several layers. All four functionals put every checked deposition from a halide, a carbonyl or RuO4 too far uphill, by about half of its enthalpy's mean size, so a lack of growth, or etching, may be false even where they agree. This model missed our pass mark against published processes (70% of each outcome right, and temperatures within 50 K, better than guessing their median and 75% in order). So did an earlier version, whose cases guided its changes. It ran at its own doses, on flat faces, and is fitted to no case, but wasn't built blind to any. Growth counted, self-limited or not, at any temperature that the paper tried, unless one foreign solid stayed favoured. The figures are rev-vdW-DF2's. Its new cases are too few for a pass. Of 6 processes that grew the metal, it grew it in 3, but all of those are just old cases with one more dose. In 6 that grew an oxide or a nitride, it grew no metal, but nothing else either. For 7 precursors, its temperatures of decomposition were a mean 219 K from the published ones (42% of the absolute temperature; +162 K with its sign), or 120 K (23%; +40 K) if their carbon can become graphite, against 85 K for guessing their median. Many of the published ones are only upper bounds, and one is disputed. On the old cases, which are no test of the changes, it grew the metal in 19 of the 24 that did (RPBE in 4, and rev-vdW-DF2 in 2 if every adsorbate crowds every other), and wrongly in 3 of the 11 that didn't. It was off by 78 K (16%; +58 K) in 18 lowest reported temperatures of growth, against 47 K for guessing, and by 267 K (50%; +255 K) in 8 of decomposition, or 126 K (24%; +37 K) with graphite, against 86 K. Temperatures outside 50 to 650 °C count as those ends, and without graphite 9 of the 15 precursors didn't decompose below 650 °C. Most of the processes that grew the metal burn the ligands of Ru, Rh or Ir, and none confirms the model's growth from a chloride, or of a silicide or an aluminide. The model also missed our pass mark on published processes for Co, Cu, Ni, Pt, W and four nitrides, with no silicide or aluminide among them. They were listed beforehand, but the model was then changed after runs on closely related cycles, and a few weren't calculated. In rev-vdW-DF2 it grew the metal in 13 of 15 that did (7 if every adsorbate crowds every other, and 4 in RPBE), though two of those were only a Cu precursor's own decomposition. The count stayed at 13 until more of nitrogen's steps were added, which made it 14, but that came after these results had been seen, so the gain is no test. It grew the metal in just 2 of 12 more that had been set aside as poorer tests. It grew a conducting nitride in 2 of 10 that did, and only from 450 °C. Of 28 that gave an oxide, another nitride or nothing, it wrongly grew the conductor in 11 (4 with that crowding), and nothing in 14. With O₂ or O₃ as the only co-reactant, all 12 processes of Co, Cu, Ni and W really gave oxides, but it gave the metal in 7. It was off by a mean 122 K (23% of the absolute temperature; +89 K with its sign) in 11 lowest reported temperatures of growth, most of all on the nitrides, against 79 K for guessing their median. In 11 temperatures of decomposition, many only bounds and none on Cu or Ni, it was off by 264 K (51%; +264 K), or 135 K (26%; +84 K) with graphite, against 66 K. Those figures count as 650 °C the 2 that didn't grow below that, and the 7 that didn't decompose (1 with graphite)."], "members": [{"member": "Al₃Ti(110)", "note": "No temperature can be given in RPBE. Any metal from the precursor by itself grows at this compound face's rates, though it would soon cover the face, so such growth may be false. The precursor's carbon has no sink in the model's main runs, so any that stays shuts the face, and limits the growth by assumption. A lack of deposition by the precursor alone, or a window's upper end, is therefore no sign that it's stable. In the other limit, if its carbon can also become graphite with no barrier, which may be too easy, the precursor alone first goes on depositing at 300 °C in rev-vdW-DF2. Only bare C atoms and chains become graphite, so any other fragments can jam the face, and delay that by over 100 K. Near or below the simulated amounts of C* and N*, DFT's layers rebuild the face or react, so their saturation is unsure, and a real face may go on reacting.", "rev-vdW-DF2": 598.0, "r²SCAN+rVV10": 623.0, "optB88-vdW": 598.0}, {"member": "γ-TiAl(110)", "note": "No temperature can be given in r²SCAN+rVV10 and RPBE. With shared crowding, 648 K. Any metal from the precursor by itself grows at this compound face's rates, though it would soon cover the face, so such growth may be false. The precursor's carbon has no sink in the model's main runs, so any that stays shuts the face, and limits the growth by assumption. A lack of deposition by the precursor alone, or a window's upper end, is therefore no sign that it's stable. In the other limit, if its carbon can also become graphite with no barrier, which may be too easy, the precursor alone first goes on depositing at 400 °C in rev-vdW-DF2. Only bare C atoms and chains become graphite, so any other fragments can jam the face, and delay that by over 100 K. Near or below the simulated amounts of C*, DFT's layers rebuild the face or react, so their saturation is unsure, and a real face may go on reacting.", "rev-vdW-DF2": 873.0, "optB88-vdW": 773.0}], "agreement": {"margin": 25.0, "all methods": {"on_each_member's_sign": {"agree": 2, "disagree": 0}, "on_each_pair's_order": {"agree": 1, "disagree": 0}}, "optB88-vdW against rev-vdW-DF2": {"on_each_member's_sign": {"agree": 2, "disagree": 0}, "on_each_pair's_order": {"agree": 1, "disagree": 0}, "mean_difference": -50.0, "mean_absolute_difference_as_percent_of_the_mean_size": 6.8, "mean_absolute_difference_in_changes_between_members_as_percent_of_their_mean_size": 36.4}}}, {"quantity": "the lowest temperature at which one dose of the precursor by itself leaves a C atom a nm² in broken ligands, in K", "methods_and_checks": ["Our own mean-field simulations of thermal ALD on one face of the film, every 25 °C from 50 to 650 °C, with rate constants from plane-wave DFT: rev-vdW-DF2's structures and vibrations, and each functional's single points. Doses are 10 Pa of the precursor for 2 s and 100 Pa of each co-reactant for 10 s. optB88-vdW is close kin to rev-vdW-DF2, and RPBE has no dispersion, which can give a molecule a false barrier to landing. The model has only the film's own surface and buries free carbon only where a quantity says so, so it can miss the decomposition that ends a real window. It assumes that by-products never return, so that an uphill cycle can run, that a dose of Si or B limits itself, and that just one layer of a compound film can react in a cycle, and mixes freely. It also assumes that H and a co-reactant's own species don't crowd the precursor's, though in DFT's layers they do. Many windows rest on that, so a note gives rev-vdW-DF2's value with shared crowding where it differs. Each cycle has its own list of steps, whose choice can change a carbon-bearing precursor's growth hundreds of times, and decide whether there is any. A full layer can jam, since a step's products need their whole size in it, which can give a false lack of growth. Growth can be very sensitive to those sizes: making one residue 7% smaller cut one cycle's a hundredfold, and giving fragments that differ only in H their own sizes, in place of one, moved some onsets by over 200 K, in several functionals alike. Growth counts as the film's where it's near its composition, the precursor doesn't go on depositing with its residues, and no one foreign solid stays favoured, with over one atom a nm² of its foreign elements on the face, through all the doses (in unlimited growth, the precursor's) of the last cycle, or of most of the last ones where they swing. One usually is after some dose, so a real film may be impure. Growth doesn't count as self-limited where a longer dose of the precursor, or of a co-reactant with Al or Zn, was found to raise the deposit steeply, to several layers. All four functionals put every checked deposition from a halide, a carbonyl or RuO4 too far uphill, by about half of its enthalpy's mean size, so a lack of growth, or etching, may be false even where they agree. This model missed our pass mark against published processes (70% of each outcome right, and temperatures within 50 K, better than guessing their median and 75% in order). So did an earlier version, whose cases guided its changes. It ran at its own doses, on flat faces, and is fitted to no case, but wasn't built blind to any. Growth counted, self-limited or not, at any temperature that the paper tried, unless one foreign solid stayed favoured. The figures are rev-vdW-DF2's. Its new cases are too few for a pass. Of 6 processes that grew the metal, it grew it in 3, but all of those are just old cases with one more dose. In 6 that grew an oxide or a nitride, it grew no metal, but nothing else either. For 7 precursors, its temperatures of decomposition were a mean 219 K from the published ones (42% of the absolute temperature; +162 K with its sign), or 120 K (23%; +40 K) if their carbon can become graphite, against 85 K for guessing their median. Many of the published ones are only upper bounds, and one is disputed. On the old cases, which are no test of the changes, it grew the metal in 19 of the 24 that did (RPBE in 4, and rev-vdW-DF2 in 2 if every adsorbate crowds every other), and wrongly in 3 of the 11 that didn't. It was off by 78 K (16%; +58 K) in 18 lowest reported temperatures of growth, against 47 K for guessing, and by 267 K (50%; +255 K) in 8 of decomposition, or 126 K (24%; +37 K) with graphite, against 86 K. Temperatures outside 50 to 650 °C count as those ends, and without graphite 9 of the 15 precursors didn't decompose below 650 °C. Most of the processes that grew the metal burn the ligands of Ru, Rh or Ir, and none confirms the model's growth from a chloride, or of a silicide or an aluminide. The model also missed our pass mark on published processes for Co, Cu, Ni, Pt, W and four nitrides, with no silicide or aluminide among them. They were listed beforehand, but the model was then changed after runs on closely related cycles, and a few weren't calculated. In rev-vdW-DF2 it grew the metal in 13 of 15 that did (7 if every adsorbate crowds every other, and 4 in RPBE), though two of those were only a Cu precursor's own decomposition. The count stayed at 13 until more of nitrogen's steps were added, which made it 14, but that came after these results had been seen, so the gain is no test. It grew the metal in just 2 of 12 more that had been set aside as poorer tests. It grew a conducting nitride in 2 of 10 that did, and only from 450 °C. Of 28 that gave an oxide, another nitride or nothing, it wrongly grew the conductor in 11 (4 with that crowding), and nothing in 14. With O₂ or O₃ as the only co-reactant, all 12 processes of Co, Cu, Ni and W really gave oxides, but it gave the metal in 7. It was off by a mean 122 K (23% of the absolute temperature; +89 K with its sign) in 11 lowest reported temperatures of growth, most of all on the nitrides, against 79 K for guessing their median. In 11 temperatures of decomposition, many only bounds and none on Cu or Ni, it was off by 264 K (51%; +264 K), or 135 K (26%; +84 K) with graphite, against 66 K. Those figures count as 650 °C the 2 that didn't grow below that, and the 7 that didn't decompose (1 with graphite)."], "members": [{"member": "Al₃Ti(110)", "note": "None up to 923 K in RPBE. Perhaps lower in rev-vdW-DF2, r²SCAN+rVV10 and optB88-vdW. With shared crowding, 398 K. Any metal from the precursor by itself grows at this compound face's rates, though it would soon cover the face, so such growth may be false. The precursor's carbon has no sink in the model's main runs, so any that stays shuts the face, and limits the growth by assumption. A lack of deposition by the precursor alone, or a window's upper end, is therefore no sign that it's stable. In the other limit, if its carbon can also become graphite with no barrier, which may be too easy, the precursor alone first goes on depositing at 300 °C in rev-vdW-DF2. Only bare C atoms and chains become graphite, so any other fragments can jam the face, and delay that by over 100 K. Near or below the simulated amounts of C* and N*, DFT's layers rebuild the face or react, so their saturation is unsure, and a real face may go on reacting.", "rev-vdW-DF2": 323.0, "r²SCAN+rVV10": 323.0, "optB88-vdW": 323.0}, {"member": "γ-TiAl(110)", "note": "None up to 923 K in RPBE. Perhaps lower in rev-vdW-DF2, r²SCAN+rVV10 and optB88-vdW. Any metal from the precursor by itself grows at this compound face's rates, though it would soon cover the face, so such growth may be false. The precursor's carbon has no sink in the model's main runs, so any that stays shuts the face, and limits the growth by assumption. A lack of deposition by the precursor alone, or a window's upper end, is therefore no sign that it's stable. In the other limit, if its carbon can also become graphite with no barrier, which may be too easy, the precursor alone first goes on depositing at 400 °C in rev-vdW-DF2. Only bare C atoms and chains become graphite, so any other fragments can jam the face, and delay that by over 100 K. Near or below the simulated amounts of C*, DFT's layers rebuild the face or react, so their saturation is unsure, and a real face may go on reacting.", "rev-vdW-DF2": 323.0, "r²SCAN+rVV10": 323.0, "optB88-vdW": 323.0}], "agreement": {"margin": 25.0, "all methods": {"on_each_member's_sign": {"agree": 2, "disagree": 0}, "on_each_pair's_order": {"agree": 0, "disagree": 0, "too_close_to_tell": 1}}, "r²SCAN+rVV10 against rev-vdW-DF2": {"on_each_member's_sign": {"agree": 2, "disagree": 0}, "on_each_pair's_order": {"agree": 0, "disagree": 0, "too_close_to_tell": 1}, "mean_difference": 0.0, "mean_absolute_difference_as_percent_of_the_mean_size": 0.0, "mean_absolute_difference_in_changes_between_members_as_percent_of_their_mean_size": null}, "optB88-vdW against rev-vdW-DF2": {"on_each_member's_sign": {"agree": 2, "disagree": 0}, "on_each_pair's_order": {"agree": 0, "disagree": 0, "too_close_to_tell": 1}, "mean_difference": 0.0, "mean_absolute_difference_as_percent_of_the_mean_size": 0.0, "mean_absolute_difference_in_changes_between_members_as_percent_of_their_mean_size": null}}}, {"quantity": "the lowest temperature at which the precursor by itself goes on depositing if its carbon can also become graphite with no barrier, in K", "methods_and_checks": ["Our own mean-field simulations of thermal ALD on one face of the film, every 25 °C from 50 to 650 °C, with rate constants from plane-wave DFT: rev-vdW-DF2's structures and vibrations, and each functional's single points. Doses are 10 Pa of the precursor for 2 s and 100 Pa of each co-reactant for 10 s. optB88-vdW is close kin to rev-vdW-DF2, and RPBE has no dispersion, which can give a molecule a false barrier to landing. The model has only the film's own surface and buries free carbon only where a quantity says so, so it can miss the decomposition that ends a real window. It assumes that by-products never return, so that an uphill cycle can run, that a dose of Si or B limits itself, and that just one layer of a compound film can react in a cycle, and mixes freely. It also assumes that H and a co-reactant's own species don't crowd the precursor's, though in DFT's layers they do. Many windows rest on that, so a note gives rev-vdW-DF2's value with shared crowding where it differs. Each cycle has its own list of steps, whose choice can change a carbon-bearing precursor's growth hundreds of times, and decide whether there is any. A full layer can jam, since a step's products need their whole size in it, which can give a false lack of growth. Growth can be very sensitive to those sizes: making one residue 7% smaller cut one cycle's a hundredfold, and giving fragments that differ only in H their own sizes, in place of one, moved some onsets by over 200 K, in several functionals alike. Growth counts as the film's where it's near its composition, the precursor doesn't go on depositing with its residues, and no one foreign solid stays favoured, with over one atom a nm² of its foreign elements on the face, through all the doses (in unlimited growth, the precursor's) of the last cycle, or of most of the last ones where they swing. One usually is after some dose, so a real film may be impure. Growth doesn't count as self-limited where a longer dose of the precursor, or of a co-reactant with Al or Zn, was found to raise the deposit steeply, to several layers. All four functionals put every checked deposition from a halide, a carbonyl or RuO4 too far uphill, by about half of its enthalpy's mean size, so a lack of growth, or etching, may be false even where they agree. This model missed our pass mark against published processes (70% of each outcome right, and temperatures within 50 K, better than guessing their median and 75% in order). So did an earlier version, whose cases guided its changes. It ran at its own doses, on flat faces, and is fitted to no case, but wasn't built blind to any. Growth counted, self-limited or not, at any temperature that the paper tried, unless one foreign solid stayed favoured. The figures are rev-vdW-DF2's. Its new cases are too few for a pass. Of 6 processes that grew the metal, it grew it in 3, but all of those are just old cases with one more dose. In 6 that grew an oxide or a nitride, it grew no metal, but nothing else either. For 7 precursors, its temperatures of decomposition were a mean 219 K from the published ones (42% of the absolute temperature; +162 K with its sign), or 120 K (23%; +40 K) if their carbon can become graphite, against 85 K for guessing their median. Many of the published ones are only upper bounds, and one is disputed. On the old cases, which are no test of the changes, it grew the metal in 19 of the 24 that did (RPBE in 4, and rev-vdW-DF2 in 2 if every adsorbate crowds every other), and wrongly in 3 of the 11 that didn't. It was off by 78 K (16%; +58 K) in 18 lowest reported temperatures of growth, against 47 K for guessing, and by 267 K (50%; +255 K) in 8 of decomposition, or 126 K (24%; +37 K) with graphite, against 86 K. Temperatures outside 50 to 650 °C count as those ends, and without graphite 9 of the 15 precursors didn't decompose below 650 °C. Most of the processes that grew the metal burn the ligands of Ru, Rh or Ir, and none confirms the model's growth from a chloride, or of a silicide or an aluminide. The model also missed our pass mark on published processes for Co, Cu, Ni, Pt, W and four nitrides, with no silicide or aluminide among them. They were listed beforehand, but the model was then changed after runs on closely related cycles, and a few weren't calculated. In rev-vdW-DF2 it grew the metal in 13 of 15 that did (7 if every adsorbate crowds every other, and 4 in RPBE), though two of those were only a Cu precursor's own decomposition. The count stayed at 13 until more of nitrogen's steps were added, which made it 14, but that came after these results had been seen, so the gain is no test. It grew the metal in just 2 of 12 more that had been set aside as poorer tests. It grew a conducting nitride in 2 of 10 that did, and only from 450 °C. Of 28 that gave an oxide, another nitride or nothing, it wrongly grew the conductor in 11 (4 with that crowding), and nothing in 14. With O₂ or O₃ as the only co-reactant, all 12 processes of Co, Cu, Ni and W really gave oxides, but it gave the metal in 7. It was off by a mean 122 K (23% of the absolute temperature; +89 K with its sign) in 11 lowest reported temperatures of growth, most of all on the nitrides, against 79 K for guessing their median. In 11 temperatures of decomposition, many only bounds and none on Cu or Ni, it was off by 264 K (51%; +264 K), or 135 K (26%; +84 K) with graphite, against 66 K. Those figures count as 650 °C the 2 that didn't grow below that, and the 7 that didn't decompose (1 with graphite)."], "members": [{"member": "Al₃Ti(110)", "note": "No temperature can be given in RPBE. Any metal from the precursor by itself grows at this compound face's rates, though it would soon cover the face, so such growth may be false. The precursor's carbon has no sink in the model's main runs, so any that stays shuts the face, and limits the growth by assumption. A lack of deposition by the precursor alone, or a window's upper end, is therefore no sign that it's stable. In the other limit, if its carbon can also become graphite with no barrier, which may be too easy, the precursor alone first goes on depositing at 300 °C in rev-vdW-DF2. Only bare C atoms and chains become graphite, so any other fragments can jam the face, and delay that by over 100 K. Near or below the simulated amounts of C* and N*, DFT's layers rebuild the face or react, so their saturation is unsure, and a real face may go on reacting.", "rev-vdW-DF2": 573.0, "r²SCAN+rVV10": 598.0, "optB88-vdW": 573.0}, {"member": "γ-TiAl(110)", "note": "No temperature can be given in RPBE. With shared crowding, 623 K. Any metal from the precursor by itself grows at this compound face's rates, though it would soon cover the face, so such growth may be false. The precursor's carbon has no sink in the model's main runs, so any that stays shuts the face, and limits the growth by assumption. A lack of deposition by the precursor alone, or a window's upper end, is therefore no sign that it's stable. In the other limit, if its carbon can also become graphite with no barrier, which may be too easy, the precursor alone first goes on depositing at 400 °C in rev-vdW-DF2. Only bare C atoms and chains become graphite, so any other fragments can jam the face, and delay that by over 100 K. Near or below the simulated amounts of C*, DFT's layers rebuild the face or react, so their saturation is unsure, and a real face may go on reacting.", "rev-vdW-DF2": 673.0, "r²SCAN+rVV10": 798.0, "optB88-vdW": 648.0}], "agreement": {"margin": 25.0, "all methods": {"on_each_member's_sign": {"agree": 2, "disagree": 0}, "on_each_pair's_order": {"agree": 1, "disagree": 0}}, "r²SCAN+rVV10 against rev-vdW-DF2": {"on_each_member's_sign": {"agree": 2, "disagree": 0}, "on_each_pair's_order": {"agree": 1, "disagree": 0}, "mean_difference": 75.0, "mean_absolute_difference_as_percent_of_the_mean_size": 12.0, "mean_absolute_difference_in_changes_between_members_as_percent_of_their_mean_size": 100.0}, "optB88-vdW against rev-vdW-DF2": {"on_each_member's_sign": {"agree": 2, "disagree": 0}, "on_each_pair's_order": {"agree": 1, "disagree": 0}, "mean_difference": -12.5, "mean_absolute_difference_as_percent_of_the_mean_size": 2.0, "mean_absolute_difference_in_changes_between_members_as_percent_of_their_mean_size": 25.0}}}, {"quantity": "the width of the film's window of self-limited growth up to 400 °C, in K (25 for each temperature in it)", "methods_and_checks": ["Our own mean-field simulations of thermal ALD on one face of the film, every 25 °C from 50 to 650 °C, with rate constants from plane-wave DFT: rev-vdW-DF2's structures and vibrations, and each functional's single points. Doses are 10 Pa of the precursor for 2 s and 100 Pa of each co-reactant for 10 s. optB88-vdW is close kin to rev-vdW-DF2, and RPBE has no dispersion, which can give a molecule a false barrier to landing. The model has only the film's own surface and buries free carbon only where a quantity says so, so it can miss the decomposition that ends a real window. It assumes that by-products never return, so that an uphill cycle can run, that a dose of Si or B limits itself, and that just one layer of a compound film can react in a cycle, and mixes freely. It also assumes that H and a co-reactant's own species don't crowd the precursor's, though in DFT's layers they do. Many windows rest on that, so a note gives rev-vdW-DF2's value with shared crowding where it differs. Each cycle has its own list of steps, whose choice can change a carbon-bearing precursor's growth hundreds of times, and decide whether there is any. A full layer can jam, since a step's products need their whole size in it, which can give a false lack of growth. Growth can be very sensitive to those sizes: making one residue 7% smaller cut one cycle's a hundredfold, and giving fragments that differ only in H their own sizes, in place of one, moved some onsets by over 200 K, in several functionals alike. Growth counts as the film's where it's near its composition, the precursor doesn't go on depositing with its residues, and no one foreign solid stays favoured, with over one atom a nm² of its foreign elements on the face, through all the doses (in unlimited growth, the precursor's) of the last cycle, or of most of the last ones where they swing. One usually is after some dose, so a real film may be impure. Growth doesn't count as self-limited where a longer dose of the precursor, or of a co-reactant with Al or Zn, was found to raise the deposit steeply, to several layers. All four functionals put every checked deposition from a halide, a carbonyl or RuO4 too far uphill, by about half of its enthalpy's mean size, so a lack of growth, or etching, may be false even where they agree. This model missed our pass mark against published processes (70% of each outcome right, and temperatures within 50 K, better than guessing their median and 75% in order). So did an earlier version, whose cases guided its changes. It ran at its own doses, on flat faces, and is fitted to no case, but wasn't built blind to any. Growth counted, self-limited or not, at any temperature that the paper tried, unless one foreign solid stayed favoured. The figures are rev-vdW-DF2's. Its new cases are too few for a pass. Of 6 processes that grew the metal, it grew it in 3, but all of those are just old cases with one more dose. In 6 that grew an oxide or a nitride, it grew no metal, but nothing else either. For 7 precursors, its temperatures of decomposition were a mean 219 K from the published ones (42% of the absolute temperature; +162 K with its sign), or 120 K (23%; +40 K) if their carbon can become graphite, against 85 K for guessing their median. Many of the published ones are only upper bounds, and one is disputed. On the old cases, which are no test of the changes, it grew the metal in 19 of the 24 that did (RPBE in 4, and rev-vdW-DF2 in 2 if every adsorbate crowds every other), and wrongly in 3 of the 11 that didn't. It was off by 78 K (16%; +58 K) in 18 lowest reported temperatures of growth, against 47 K for guessing, and by 267 K (50%; +255 K) in 8 of decomposition, or 126 K (24%; +37 K) with graphite, against 86 K. Temperatures outside 50 to 650 °C count as those ends, and without graphite 9 of the 15 precursors didn't decompose below 650 °C. Most of the processes that grew the metal burn the ligands of Ru, Rh or Ir, and none confirms the model's growth from a chloride, or of a silicide or an aluminide. The model also missed our pass mark on published processes for Co, Cu, Ni, Pt, W and four nitrides, with no silicide or aluminide among them. They were listed beforehand, but the model was then changed after runs on closely related cycles, and a few weren't calculated. In rev-vdW-DF2 it grew the metal in 13 of 15 that did (7 if every adsorbate crowds every other, and 4 in RPBE), though two of those were only a Cu precursor's own decomposition. The count stayed at 13 until more of nitrogen's steps were added, which made it 14, but that came after these results had been seen, so the gain is no test. It grew the metal in just 2 of 12 more that had been set aside as poorer tests. It grew a conducting nitride in 2 of 10 that did, and only from 450 °C. Of 28 that gave an oxide, another nitride or nothing, it wrongly grew the conductor in 11 (4 with that crowding), and nothing in 14. With O₂ or O₃ as the only co-reactant, all 12 processes of Co, Cu, Ni and W really gave oxides, but it gave the metal in 7. It was off by a mean 122 K (23% of the absolute temperature; +89 K with its sign) in 11 lowest reported temperatures of growth, most of all on the nitrides, against 79 K for guessing their median. In 11 temperatures of decomposition, many only bounds and none on Cu or Ni, it was off by 264 K (51%; +264 K), or 135 K (26%; +84 K) with graphite, against 66 K. Those figures count as 650 °C the 2 that didn't grow below that, and the 7 that didn't decompose (1 with graphite)."], "members": [{"member": "Al₃Ti(110)", "note": "Any metal from the precursor by itself grows at this compound face's rates, though it would soon cover the face, so such growth may be false. The precursor's carbon has no sink in the model's main runs, so any that stays shuts the face, and limits the growth by assumption. A lack of deposition by the precursor alone, or a window's upper end, is therefore no sign that it's stable. In the other limit, if its carbon can also become graphite with no barrier, which may be too easy, the precursor alone first goes on depositing at 300 °C in rev-vdW-DF2. Only bare C atoms and chains become graphite, so any other fragments can jam the face, and delay that by over 100 K. Near or below the simulated amounts of C* and N*, DFT's layers rebuild the face or react, so their saturation is unsure, and a real face may go on reacting.", "rev-vdW-DF2": 0.0, "r²SCAN+rVV10": 0.0, "optB88-vdW": 0.0, "RPBE": 0.0}, {"member": "γ-TiAl(110)", "note": "Any metal from the precursor by itself grows at this compound face's rates, though it would soon cover the face, so such growth may be false. The precursor's carbon has no sink in the model's main runs, so any that stays shuts the face, and limits the growth by assumption. A lack of deposition by the precursor alone, or a window's upper end, is therefore no sign that it's stable. In the other limit, if its carbon can also become graphite with no barrier, which may be too easy, the precursor alone first goes on depositing at 400 °C in rev-vdW-DF2. Only bare C atoms and chains become graphite, so any other fragments can jam the face, and delay that by over 100 K. Near or below the simulated amounts of C*, DFT's layers rebuild the face or react, so their saturation is unsure, and a real face may go on reacting.", "rev-vdW-DF2": 0.0, "r²SCAN+rVV10": 0.0, "optB88-vdW": 0.0, "RPBE": 0.0}], "agreement": {"margin": 25.0, "all methods but RPBE": {"on_each_member's_sign": {"agree": 0, "disagree": 0, "too_close_to_tell": 2}, "on_each_pair's_order": {"agree": 0, "disagree": 0, "too_close_to_tell": 1}}, "all methods": {"on_each_member's_sign": {"agree": 0, "disagree": 0, "too_close_to_tell": 2}, "on_each_pair's_order": {"agree": 0, "disagree": 0, "too_close_to_tell": 1}}, "r²SCAN+rVV10 against rev-vdW-DF2": {"on_each_member's_sign": {"agree": 0, "disagree": 0, "too_close_to_tell": 2}, "on_each_pair's_order": {"agree": 0, "disagree": 0, "too_close_to_tell": 1}, "mean_difference": 0.0, "mean_absolute_difference_as_percent_of_the_mean_size": null, "mean_absolute_difference_in_changes_between_members_as_percent_of_their_mean_size": null}, "optB88-vdW against rev-vdW-DF2": {"on_each_member's_sign": {"agree": 0, "disagree": 0, "too_close_to_tell": 2}, "on_each_pair's_order": {"agree": 0, "disagree": 0, "too_close_to_tell": 1}, "mean_difference": 0.0, "mean_absolute_difference_as_percent_of_the_mean_size": null, "mean_absolute_difference_in_changes_between_members_as_percent_of_their_mean_size": null}, "RPBE against rev-vdW-DF2": {"on_each_member's_sign": {"agree": 0, "disagree": 0, "too_close_to_tell": 2}, "on_each_pair's_order": {"agree": 0, "disagree": 0, "too_close_to_tell": 1}, "mean_difference": 0.0, "mean_absolute_difference_as_percent_of_the_mean_size": null, "mean_absolute_difference_in_changes_between_members_as_percent_of_their_mean_size": null}}}]}